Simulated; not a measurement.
{"subject": "Segregation of O to the Σ9 (221)[1-10] symmetric tilt boundary of W (bcc)", "series": ["Guests at the Σ9 (221)[1-10] symmetric tilt boundary of W (bcc), in which the guest changes", "O at the grain boundaries of W (bcc), in which the boundary changes", "O at the Σ9 (221)[1-10] symmetric tilt boundary of bcc metals, in which the host changes"], "method": "Plane-wave PAW r²SCAN, at a cutoff of 540 eV, with no spin–orbit coupling, zero-point energy or entropy. The periodic cell has 148 sites and one guest for every 0.90 nm² of the boundary, 7.1 Å from its images. Its size is fixed, and its second boundary, whose atoms are held, is 13.3 Å away. The learned potential PET-MAD proposed forms at the boundary from 142 starts. r²SCAN relaxed 8 of those forms, mostly the likeliest to be lowest. The perfect crystal, in a cell of 128 sites, was searched likewise. The starts had the guest both on sites and in holes, and an atom that it replaces goes to the perfect crystal. A guest beside a vacancy wasn't tried, and a large one may lie lower there. Relaxations ran to 0.015 eV/Å, looser than the program's default, on 4 k-points with a Gaussian smearing of 0.25 eV. Each energy is a single point on 23 k-points, at a smearing of 0.15 eV, with a search for lower electronic states, extrapolated to no smearing. In those the program solves a few k-points and interpolates to the rest, which isn't its default, and the search's trials take a coarser mesh. The other cells' meshes are about as dense. The other methods are such single points on r²SCAN's lowest structures, scaled to their own volume of W: PBEsol (510 eV, lengths × 0.9952) and RPBE (510 eV, lengths × 1.0091). Neighbours are an element's atoms up to 1.25 times as far as its nearest. A segregation energy is a form's energy less that of the guest's lowest form in the perfect crystal, so a negative one means that the boundary binds it. Whether the guest would dissolve or precipitate isn't tested.", "known_errors": "In our tests on 14 cases in metals, twice the area moved the lowest segregation energy by 0.04 eV on average (6% of the mean size, and at most 0.20 eV), and the change in the work of separation by 0.05 eV on average (5% of the mean size, and at most 0.39 eV). Harder searches on other potentials found a form over 0.05 eV lower, in the bulk or at the boundary, in none of 40 random cases, and on the faces in 1 of 40.", "lab_check": "This sort missed its lab check, of segregation energies in metals. Differences between guests' enthalpies in one metal were off by 0.43 eV, or 139% of their measured size. The median of three of our higher-energy boundaries stood for a polycrystal. Ours is the lowest site's energy at 0 K, while a measurement is made hot, and averages over many sites.", "clean_boundary": {"method": "r²SCAN", "crystal": "bcc", "sigma": 9, "disorientation_deg": 38.94, "energy_J_m2": 2.921, "excess_volume_A": 0.24, "work_of_separation_J_m2": 4.91, "roomiest_hole_radius_A": 2.18, "roomiest_hole_radius_in_the_bulk_A": 1.77, "repeat_in_coincidence_cells": 3, "found_by": "A search of 2,034 trials on interatomic potentials, ranked by the learned PET-MAD, varied the grains' slide, the boundary's number of atoms and its repeat, at the crystal's composition. r²SCAN relaxed the lowest candidates, and this is the lowest of those that ended soundly, or the simplest that ties with it. Another form lies within 3% of its energy."}, "in_the_perfect_crystal": [{"form": "interstitial", "r²SCAN": {"nearest_site_of_the_clean_cell_A": 1.76, "guest_to_neighbours_A": {"W": [1.95, 1.95, 1.96, 1.96]}, "guest_Voronoi_volume_A3": 10.2, "largest_move_of_the_host_A": 0.19, "guest_Bader_charge_e": -1.31}}, {"form": "in place of W", "r²SCAN": {"site_without_the_guest": {"neighbours": "14 W at a mean 2.92 Å", "Voronoi_volume_A3": 15.9}, "guest_off_that_site_A": 1.28, "guest_to_neighbours_A": {"W": [2.05, 2.21, 2.21, 2.21, 2.21]}, "guest_Voronoi_volume_A3": 13.7, "largest_move_of_the_host_A": 0.16, "guest_Bader_charge_e": -1.23, "above_the_lowest_eV": 0.28}}], "at_the_boundary": [{"form": "interstitial, 1.1 Å from the plane", "such_places_per_nm2": 1.11, "r²SCAN": {"nearest_site_of_the_clean_cell_A": 1.23, "guest_to_neighbours_A": {"W": [2.04, 2.08, 2.1, 2.1, 2.18]}, "guest_Voronoi_volume_A3": 11.4, "largest_move_of_the_host_A": 1.03, "guest_Bader_charge_e": -1.28, "segregation_energy_eV": -3.54}}, {"form": "interstitial, 0.8 Å from the plane", "such_places_per_nm2": 1.11, "r²SCAN": {"nearest_site_of_the_clean_cell_A": 1.9, "guest_to_neighbours_A": {"W": [2.08, 2.08, 2.13, 2.2, 2.22]}, "guest_Voronoi_volume_A3": 12.2, "largest_move_of_the_host_A": 0.53, "guest_Bader_charge_e": -1.29, "segregation_energy_eV": -3.29}}, {"form": "interstitial, 0.8 Å from the plane", "such_places_per_nm2": 1.11, "r²SCAN": {"nearest_site_of_the_clean_cell_A": 1.63, "guest_to_neighbours_A": {"W": [2.03, 2.06, 2.1, 2.11]}, "guest_Voronoi_volume_A3": 12.7, "largest_move_of_the_host_A": 0.41, "guest_Bader_charge_e": -1.26, "segregation_energy_eV": -3.23}}, {"form": "interstitial, 0.8 Å from the plane", "such_places_per_nm2": 1.11, "r²SCAN": {"nearest_site_of_the_clean_cell_A": 1.86, "guest_to_neighbours_A": {"W": [2.07, 2.08, 2.12, 2.21, 2.28]}, "guest_Voronoi_volume_A3": 12.3, "largest_move_of_the_host_A": 0.55, "guest_Bader_charge_e": -1.29, "segregation_energy_eV": -3.16}}, {"form": "in place of W, 0.2 Å from the plane", "such_places_per_nm2": 1.11, "r²SCAN": {"site_without_the_guest": {"neighbours": "10 W at a mean 2.80 Å", "Voronoi_volume_A3": 16.5}, "guest_off_that_site_A": 1.06, "guest_to_neighbours_A": {"W": [2.06, 2.08, 2.12, 2.19]}, "guest_Voronoi_volume_A3": 13.8, "largest_move_of_the_host_A": 0.67, "guest_Bader_charge_e": -1.24, "segregation_energy_eV": -2.76}}, {"form": "interstitial, on the plane", "such_places_per_nm2": 1.11, "r²SCAN": {"nearest_site_of_the_clean_cell_A": 1.23, "guest_to_neighbours_A": {"W": [2.0, 2.0, 2.03, 2.03]}, "guest_Voronoi_volume_A3": 11.9, "largest_move_of_the_host_A": 0.85, "guest_Bader_charge_e": -1.26, "segregation_energy_eV": -2.64}}], "lowest_form": {"segregation_energy_eV": {"r²SCAN": -3.54, "PBEsol": -3.47, "RPBE": -3.28}, "agreement": "The methods agree on the sign. In r²SCAN, PBEsol and RPBE the boundary binds the guest. They span 0.26 eV, or 7% of the largest."}, "cohesion": {"method": "The cell is parted at the weakest cut that was found for the clean boundary (others may be as weak) by 13 Å of vacuum, with a dipole correction, and relaxed. The change in the work of separation is the guest's energy on the faces less that in its lowest form at the boundary (Rice and Wang's measure), so a positive one strengthens it and a negative one embrittles it. This is ideal brittle parting, with no plasticity, and it matters only as far as the guest gathers there. r²SCAN relaxed 5 of the potential's forms on the faces.", "lab_check": "This sort passed its lab check, of the sign of a guest's effect on cohesion in metals. Most of those measurements are loose, and the size of the change is unchecked.", "with_the_guest_in_its_lowest_form_on_or_just_under_either_face": {"form": "added, 1.2 Å beyond the outermost plane of a face", "r²SCAN": {"guest_to_neighbours_A": {"W": [1.91, 1.96]}, "largest_move_of_the_host_A": 0.13, "guest_Bader_charge_e": -1.09, "change_in_work_function_eV": 0.33, "segregation_energy_eV": -5.33}, "change_in_work_of_separation_eV_per_guest": {"r²SCAN": -1.79, "PBEsol": -1.6, "RPBE": -2.01}, "at_this_coverage": {"r²SCAN": {"J_m2": -0.32, "percent_of_the_clean_work": -6.5}}, "agreement": "The methods agree on the sign. In r²SCAN, PBEsol and RPBE it lowers the work of separation of the boundary. They span 0.41 eV, or 20% of the largest."}, "with_the_guest_left_where_that_cut_finds_it": {"form": "added, 0.7 Å beyond the outermost plane of a face", "r²SCAN": {"guest_to_neighbours_A": {"W": [2.0, 2.04, 2.11]}, "largest_move_of_the_host_A": 0.15, "guest_Bader_charge_e": -1.18, "change_in_work_function_eV": -0.02, "segregation_energy_eV": -5.05}, "change_in_work_of_separation_eV_per_guest": {"r²SCAN": -1.51, "PBEsol": -1.39, "RPBE": -1.65}, "at_this_coverage": {"r²SCAN": {"J_m2": -0.27, "percent_of_the_clean_work": -5.5}}, "agreement": "The methods agree on the sign. In r²SCAN, PBEsol and RPBE it lowers the work of this parting, which isn't the easiest. They span 0.26 eV, or 16% of the largest."}}, "structure": {"about": "The lowest form at the boundary, relaxed in r²SCAN, in Å, from the guest outwards. The boundary is normal to z.", "cell": [[11.204, -6.722, 0.0], [2.241, 6.722, 0.0], [0.0, 0.0, 26.535]], "atoms": "O 0.00 0.00 0.00; W 0.06 1.99 0.43; W -2.08 -0.05 0.02; W 2.07 -0.36 0.16; W -0.10 -0.38 2.07; W 0.01 -1.08 -1.90; W 0.36 -2.91 1.08; W 2.29 0.36 -2.47; W -2.24 0.42 -2.54; W -2.31 -2.00 1.56; W 2.18 1.18 2.42; W 2.22 2.50 -1.02; W 0.04 1.86 -2.97; W -2.15 2.59 -1.01; W -2.27 1.19 2.45; W -2.19 -2.56 -1.33; W 2.20 -2.62 -1.41; W -0.05 2.62 3.06; W 3.09 -2.70 1.08; W -0.08 -2.59 3.63; W 0.04 -0.36 -4.53; W 4.44 1.29 -0.15; W -4.42 1.35 -0.16; W -0.05 0.40 4.63; W 2.17 -1.11 3.97; W 4.39 -0.40 1.85; W -4.42 -0.33 1.89; W -2.30 -1.07 4.11; W 0.02 -3.33 -3.52; W -4.42 -1.06 -1.73; W -2.77 3.90 1.08; W 4.50 -1.12 -1.65; W -2.20 -1.85 -4.01; W 2.28 -1.86 -4.00; W -2.19 3.42 -3.51; W 2.13 -4.18 3.01; W -2.20 1.14 -5.08; W -4.47 1.89 -2.93; W 2.29 1.13 -5.07; W 2.18 1.86 5.12; W -2.30 1.88 5.14; W -2.27 4.14 3.62; W -4.46 2.57 3.02; W 2.29 -4.88 -2.92; W 4.47 -4.16 -0.81; W 0.05 2.63 -5.60; W -4.43 4.14 -1.36; W 4.41 -2.60 3.53; W -4.45 -0.35 -4.49; W 4.43 0.36 4.53; W 4.53 -0.37 -4.46; W 5.73 -2.72 1.09; W -0.07 -1.85 6.19; W -4.56 0.39 4.57; W 4.51 -3.32 -3.42; W -0.07 3.38 5.70; W 0.05 -2.59 -6.12; W 2.18 -3.34 5.63; W 2.18 -0.36 6.66; W -2.19 -1.10 -6.67; W 2.29 -1.10 -6.64; W -2.32 -0.35 6.72; W 0.06 0.38 -7.18; W 2.29 -4.10 -5.55; W 4.45 -5.32 2.24; W -0.08 1.13 7.24; W -4.43 2.64 -5.54; W -2.18 4.13 -6.09; W -4.44 4.89 -3.95; W -4.39 6.35 0.32; W 4.42 -1.85 6.13; W 4.54 -2.59 -6.05; W -4.56 3.39 5.62; W 4.51 -6.35 -2.35; W -2.18 1.86 -7.68; W -4.54 5.63 3.86; W -2.32 4.88 6.18; W 2.31 1.87 -7.69; W 4.42 -4.86 5.06; W -4.43 0.38 -7.12; W 4.54 0.40 -7.13; W 2.17 2.63 7.74; W 4.42 1.13 7.18; W -2.33 2.63 7.76; W -4.56 1.13 7.21; W 4.53 -5.59 -5.00; W -0.08 -1.09 8.83; W 2.16 -2.59 8.24; W 0.07 3.40 -8.24; W 0.06 -1.84 -8.76; W -2.33 -2.59 8.29; W 2.31 -3.32 -8.18; W 2.16 0.40 9.29; W -2.33 0.38 9.34; W 2.33 -0.36 -9.37; W -2.19 -0.36 -9.46; W -4.42 5.62 -6.59; W 4.41 -4.09 7.70; W 0.09 1.13 -9.75; W 4.40 -1.10 8.76; W -4.41 3.39 -8.15; W 4.55 -1.86 -8.64; W -4.57 -1.10 8.82; W -0.09 1.87 9.85; W 4.54 -4.84 -7.60; W -2.17 4.88 -8.72; W -4.55 6.36 6.64; W -4.56 4.13 8.25; W -4.46 1.13 -9.67; W -2.22 2.69 -10.25; W 4.61 1.13 -9.74; W -0.08 -3.30 10.36; W -4.59 1.85 9.84; W 0.17 -4.05 -10.28; W 2.16 -4.84 9.79; W -2.34 3.38 10.39; W 2.16 -1.83 10.86; W -2.34 -1.83 10.92; W 0.08 -1.10 -11.40; W 2.34 -2.70 -10.89; W -0.08 -0.34 11.59; W 0.06 3.85 -11.01; W 4.39 -3.33 10.32; W 4.57 -4.01 -10.16; W -4.42 6.35 -9.25; W 4.39 -6.34 9.30; W 2.20 1.15 11.83; W 4.61 -1.20 -11.20; W -2.37 1.12 11.92; W 4.40 -0.37 11.41; W -1.14 1.23 -12.18; W -4.58 -1.13 -11.38; W 1.42 1.28 -12.20; W -4.42 4.01 -10.88; W -4.61 -0.38 11.58; W -0.05 2.70 12.43; W -4.57 4.85 10.84; W -3.71 1.26 -12.17; W 4.20 0.94 -12.43; W 2.16 -3.99 12.37; W -2.33 -1.12 -12.95; W 2.30 -1.10 -13.02; W -0.06 -2.71 13.08; W -4.70 2.66 12.43; W 4.32 -5.60 11.92; W -2.35 3.85 13.15; W 4.37 -2.68 13.04; W 4.72 -5.77 -11.94; W -4.65 5.52 -13.15"}, "run_times": ["relaxations with the learned potential PET-MAD, which propose the guest's sites, 4 runs (128 to 148 atoms): 50 to 914 s each on 16 vCPUs (AMD EPYC, Intel Xeon).", "r²SCAN relaxation, 4 runs (128 to 129 atoms): 142 to 431 s each on 8 vCPUs (AMD EPYC).", "r²SCAN single point, with a search for lower electronic states, in the DFT code, 2 runs (128 to 148 atoms): 325 to 2,125 s each on 16 vCPUs (AMD EPYC, Intel Xeon).", "r²SCAN single point, with a search for lower electronic states, in the DFT code, 2 runs (128 to 129 atoms): 34 to 43 s each on one H200.", "PBEsol stresses of the perfect crystal, for its lattice, in the DFT code (1 atoms): 4 s on 16 vCPUs (AMD EPYC).", "PBEsol single point, with a search for lower electronic states, in the DFT code, 2 runs (128 to 129 atoms): 16 to 17 s each on one H200.", "RPBE stresses of the perfect crystal, for its lattice, in the DFT code (1 atoms): 5 s on 16 vCPUs (AMD EPYC).", "RPBE single point, with a search for lower electronic states, in the DFT code, 2 runs (128 to 129 atoms): 18 to 27 s each on one H200.", "r²SCAN relaxation, 14 runs (148 to 149 atoms): 278 to 1,161 s each on 16 vCPUs (AMD EPYC, Intel Xeon, Intel Xeon 6975P-C).", "r²SCAN relaxation, 10 runs (147 to 149 atoms): 15 to 26 s each on one H100.", "r²SCAN single point, with a search for lower electronic states, in the DFT code, 10 runs (148 to 149 atoms): 49 to 132 s each on one H100.", "PBEsol single point, with a search for lower electronic states, in the DFT code, 5 runs (148 to 149 atoms): 27 to 44 s each on one H100.", "RPBE single point, with a search for lower electronic states, in the DFT code, 5 runs (148 to 149 atoms): 27 to 57 s each on one H100."]}